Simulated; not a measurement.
{"material": "amorphous Si₅₅Ta₄₅ oxynitride with 18% N", "family": "silicate, aluminate and oxynitride glasses", "design": {"Al": 0, "Mg": 0, "Sr": 0, "La": 0, "Y": 0, "Sc": 0, "Ta": 45, "Ti": 0, "nitrogen": 18}, "nominal_atomic_percent": {"Si": 18.08, "Ta": 14.8, "O": 55.04, "N": 12.08}, "method": "One small cell of this glass, which a learned potential quenched from the melt. r²SCAN in the DFT code relaxed the atoms without spin, in a cell whose volume the potential had set, and HSE06 was run on the result. A gap lies between a cell's highest filled and lowest empty levels at Γ, so tail and defect states count. The formation energy is from the elements' crystals and O₂ and N₂ molecules, with no correction. The quench is many orders of magnitude faster than any real melt's, and the glass has no hydrogen or pores, so a deposited film may be denser or lighter. This composition may crystallise, unmix or lose nitrogen when it is really melted.", "check_against_measurements": "None of these values has been checked against measurements.", "atoms_in_the_cell": {"N": 10, "O": 45, "Si": 15, "Ta": 12}, "shows_crystalline_order": false, "formation_energy_ev_per_atom": -2.51, "r2scan_gap_ev": 2.764, "hse06_gap_ev": 3.643, "relaxation": {"converged": true, "steps": 12, "energy_change_ev": -0.374, "largest_force_left_ev_per_angstrom": 0.024}, "structure_from_the_learned_potential": {"cubic_cell_side_angstrom": 10.743, "positions_angstrom": {"N": [[2.01, 1.493, 0.888], [8.158, 10.69, 8.911], [10.407, 6.661, 4.012], [10.446, 5.229, 10.238], [1.49, 3.184, 9.28], [9.03, 4.255, 3.141], [3.905, 1.469, 8.895], [9.536, 2.625, 0.666], [9.154, 2.863, 8.165], [7.748, 3.92, 5.807]], "O": [[10.243, 9.291, 2.081], [8.021, 10.004, 0.988], [1.2, 0.265, 3.232], [6.085, 1.712, 4.829], [2.916, 2.168, 3.44], [4.019, 4.174, 8.761], [9.914, 7.896, 9.186], [3.471, 5.864, 5.167], [0.244, 2.548, 2.911], [3.322, 8.624, 0.601], [8.44, 7.95, 5.458], [1.16, 4.493, 5.034], [1.273, 7.191, 0.952], [10.657, 10.274, 7.279], [4.047, 9.691, 7.917], [8.803, 7.453, 0.796], [6.608, 9.822, 5.049], [3.645, 6.684, 2.498], [4.498, 7.209, 9.139], [1.076, 4.909, 1.89], [7.793, 8.51, 3.02], [5.967, 7.274, 4.443], [2.365, 5.455, 10.239], [7.729, 5.071, 0.182], [5.16, 3.989, 4.282], [2.018, 7.701, 8.52], [6.345, 5.11, 2.604], [3.283, 3.453, 6.029], [5.608, 9.179, 10.212], [5.363, 4.001, 0.352], [8.455, 5.372, 8.193], [0.026, 1.207, 9.302], [1.818, 10.058, 9.348], [0.058, 7.59, 6.574], [1.974, 8.615, 2.979], [3.717, 0.891, 6.071], [8.325, 0.858, 6.173], [10.665, 9.25, 4.628], [6.181, 1.502, 10.498], [7.217, 7.399, 9.266], [2.051, 5.231, 7.475], [5.953, 0.6, 7.199], [6.579, 3.427, 8.256], [5.746, 6.689, 0.644], [8.16, 1.997, 3.154]], "Si": [[7.992, 3.964, 7.508], [8.762, 8.74, 1.737], [1.058, 5.666, 0.433], [1.596, 1.637, 2.512], [9.404, 2.736, 2.326], [4.353, 0.493, 7.546], [10.053, 7.824, 5.137], [6.329, 5.182, 0.947], [5.823, 7.533, 10.005], [2.435, 4.849, 5.963], [2.452, 4.531, 8.908], [2.571, 7.758, 1.76], [6.792, 0.525, 5.789], [0.635, 9.52, 3.219], [7.214, 8.402, 4.51]], "Ta": [[3.327, 8.723, 9.396], [0.417, 8.622, 8.085], [7.333, 3.569, 4.076], [4.132, 2.315, 4.848], [8.808, 6.358, 9.877], [6.965, 10.562, 10.317], [0.068, 4.968, 3.522], [9.36, 0.866, 7.85], [1.979, 1.31, 9.811], [4.807, 5.943, 3.804], [5.26, 2.948, 9.466], [10.252, 3.221, 9.799]]}}, "structure_relaxed_by_dft": {"cubic_cell_side_angstrom": 10.743, "positions_angstrom": {"N": [[2.041, 1.465, 0.896], [8.172, 10.529, 8.919], [10.399, 6.663, 4.031], [10.437, 5.215, 10.301], [1.449, 3.149, 9.274], [8.999, 4.211, 3.227], [3.848, 1.421, 8.901], [9.441, 2.636, 0.714], [9.104, 2.752, 8.237], [7.831, 3.856, 5.913]], "O": [[10.254, 9.35, 2.075], [7.961, 10.002, 1.049], [1.228, 0.299, 3.271], [6.106, 1.685, 4.869], [2.95, 2.22, 3.41], [3.983, 4.133, 8.778], [9.945, 7.932, 9.234], [3.487, 5.849, 5.127], [0.278, 2.573, 2.908], [3.352, 8.634, 0.51], [8.476, 7.974, 5.51], [1.184, 4.494, 5.049], [1.304, 7.205, 0.946], [10.685, 10.295, 7.319], [3.879, 9.716, 7.757], [8.837, 7.473, 0.827], [6.603, 9.804, 5.071], [3.688, 6.796, 2.493], [4.555, 7.307, 8.839], [1.058, 4.928, 1.923], [7.848, 8.498, 3.063], [6.008, 7.286, 4.494], [2.363, 5.431, 10.26], [7.67, 5.161, 0.179], [5.305, 3.999, 4.273], [2.013, 7.641, 8.566], [6.128, 5.333, 2.448], [3.357, 3.486, 6.039], [5.611, 9.216, 10.057], [5.351, 3.964, 0.321], [8.488, 5.291, 8.295], [10.701, 1.173, 9.416], [1.75, 10.018, 9.304], [0.098, 7.626, 6.604], [1.999, 8.685, 2.912], [3.749, 0.957, 6.002], [8.293, 0.802, 6.246], [10.698, 9.25, 4.624], [6.207, 1.468, 10.455], [7.301, 7.422, 9.202], [2.052, 5.202, 7.479], [5.903, 0.547, 7.233], [6.534, 3.422, 8.266], [5.596, 6.697, 0.361], [8.261, 1.885, 3.263]], "Si": [[8.013, 3.898, 7.614], [8.78, 8.769, 1.76], [1.058, 5.675, 0.464], [1.614, 1.658, 2.511], [9.411, 2.703, 2.381], [4.286, 0.509, 7.51], [10.087, 7.84, 5.169], [6.204, 5.265, 0.817], [5.842, 7.572, 9.767], [2.46, 4.857, 5.962], [2.416, 4.496, 8.929], [2.602, 7.822, 1.699], [6.771, 0.484, 5.845], [0.654, 9.554, 3.206], [7.255, 8.41, 4.548]], "Ta": [[3.318, 8.723, 9.3], [0.438, 8.655, 8.143], [7.417, 3.441, 4.211], [4.166, 2.377, 4.818], [8.835, 6.369, 9.93], [6.981, 10.543, 10.316], [0.058, 4.973, 3.56], [9.34, 0.791, 7.906], [1.916, 1.285, 9.811], [4.845, 6.013, 3.765], [5.229, 2.904, 9.466], [10.196, 3.195, 9.856]]}}, "run_times": ["a learned potential's quench at 7 K/ps in LAMMPS, 4 melts to a run, 4 runs (401 to 402 atoms): 3,228 to 3,388 s each on 4 vCPUs (AMD EPYC).", "a learned potential's quench of 6 small cells in LAMMPS (82 atoms): 181 s on 4 vCPUs (AMD EPYC).", "r²SCAN relaxation, 6 runs (82 atoms): 61 to 123 s each on 16 vCPUs (AMD EPYC, Intel Xeon).", "r²SCAN single point, 6 runs (82 atoms): 7 to 10 s each on 16 vCPUs (AMD EPYC, Intel Xeon).", "HSE06 single point, 6 runs (82 atoms): 21 to 37 s each on 16 vCPUs (Intel Xeon)."]}